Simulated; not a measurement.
{"material": "Fd-3m TiW(100) [bcc (100)] on I4/mmm Ba₂HfS₄(001)", "family": "metals on semiconductors and insulators", "design": {"substrate": "Ba2HfS4", "film": "TiW", "fit": 1}, "method": "One abrupt interface between two stoichiometric slabs in vacuum, at 0 K, with the film strained to the substrate. Indices are on the axes of each space group's standard setting. Each crystal was relaxed beforehand in r²SCAN+rVV10 in VASP. The learned potential PET-MAD ranked its faces and endings, and with D3 chose the arrangement, and but for magnetic metals and some other magnets set the film's thinning and inner displacements and each slab's far face, which DFT holds as they are. r²SCAN+rVV10 in our DFT code (PAW, 480 eV, dipole correction) relaxed up to 6 Å on each side of the interface, and the same atoms of each slab alone, for up to three pairs of endings. The values are those of the pair with the highest work of separation less the cost of its two cuts, which is the potential's less what the bare slabs gain in DFT. Band edges are those of the unstrained bulk crystals in HSE06, plus any spin–orbit shift from r²SCAN in VASP, lined up by the atoms' potentials in each slab's middle, and followed to the interface along any field there.", "check_against_measurements": {"summary": "The barriers were compared with published measurements on 249 pairs, whatever face was measured and with a pair's two barriers related by its measured gap, and were 0.45 eV off for electrons and 0.53 for holes (root mean square), with the largest misses on wide gaps. Their differences between two substrates under one metal beat predicting none, though for electrons only narrowly without the gaps of over 5 eV, but those between two metals on one substrate didn't: they were 0.44 eV off against 0.38, though 70% of those measured at 0.2 eV or more had the right sign. The works were compared with those of 62 pairs, mostly from liquid drops on ceramics or glass and then raised by 28% (the median by which the solid metals' calculated surface energies exceed their liquids' measured surface tensions), and were 0.76 J/m² too high on average, most of all on nitrides, SiC and diamond, and their differences were worse than predicting none (1.04 against 0.54 J/m²). The dipole is unchecked. Where two metals' barriers were calculated to differ by 0.65 eV or more, the measured difference was typically a third of that, so a ranking of metals is the calculation's, and may not hold in real contacts. The 25 electron barriers that were calculated at 0.6 eV or less, with 1.5 eV or more for holes, were 0.5 eV too low on average. About a fifth of the library was added after this comparison: most of its magnets, ordered alloys and semimetals, every crystal of over 24 atoms, and those with Pr, Nd or a noble gas. Eleven electron barriers with those metals, seven of them Cr's, were then 0.77 eV off, or 0.43 without Cr on BN, which was 2.2 eV too low. Three more were stopped unfinished.", "properties": {"electron barrier": {"bar": "missed, with an error in a change of substrate of 0.63 eV, against a bar of 0.40 and 1.31 for predicting no change", "least_change_taken_as_resolved": "0.65 eV"}, "hole barrier": {"bar": "missed, with an error in a change of substrate of 0.80 eV, against a bar of 0.40 and 1.71 for predicting no change", "least_change_taken_as_resolved": "0.8 eV"}}, "failed": {"a barrier's change between two metals on one substrate": "an error of 0.44 eV, against a bar of 0.40 and 0.38 for predicting no change", "work of separation": "an error in a change of 1.04 J/m², against a bar of 0.45 and 0.54 for predicting no change"}}, "known_limit": "Against measurements of liquid metals on crystals with a gap, this method's works of separation did worse than predicting no change. They are those of ideal, clean faces, and can be many times the measured ones, above all on diamond, SiC and nitrides. Our DFT code often warns that a k-mesh, which is shifted off Γ, lacks the crystal's symmetry. For 107 bulk crystals with that warning, the HSE06 gaps were within 0.1 eV of VASP's. Its effect on the slabs is untested.", "warnings": ["TiW is a small ordered cell, which stands for a crystal whose mixed atoms are usually disordered.", "Nothing tests how far the two crystals would react in time, or whether this interface could be grown. Other faces, endings or oxygen contents can give very different values."], "caution": "Some of these results are doubtful; see the notes after them.", "substrate": {"formula": "Ba2HfS4", "space_group": "I4/mmm", "lattice_lengths_A": [4.922, 4.922, 15.737], "face": "(001)", "cells_in_the_ending": 1, "outer_planes_before_relaxing": "S, Ba at 0.3 Å, HfS₂ at 2.6 Å", "on_the_relaxed_bare_face": "each element's outermost atom lies at a depth of 0.0 Å for S, 0.4 Å for Ba and 2.5 Å for Hf", "hse06_gap_eV": 1.62, "r2scan_rvv10_gap_without_spin_orbit_coupling_eV": 1.15, "spin_orbit_coupling_included": true, "bare_ionisation_energy_eV": 4.9, "bare_electron_affinity_eV": 3.28}, "film": {"formula": "TiW", "space_group": "Fd-3m", "lattice_lengths_A": [6.341, 6.341, 6.341], "face": "(100)", "cells_in_the_ending": 1, "outer_planes_before_relaxing": "TiW, TiW at 1.6 Å", "on_the_relaxed_bare_face": "each element's outermost atom lies at a depth of 0.0 Å for Ti and 0.2 Å for W", "note": "The lattice lengths are the unstrained crystal's, and the bare levels the strained film's.", "bare_work_function_eV": 3.97}, "fit": "5 cells of TiW(100) on 4 of Ba₂HfS₄(001), with [031] along [010], in 96.9 Å² and 164 atoms; the film is strained by −1.8% and −1.8% in the plane and +2.4% along its normal", "values": {"electron_barrier_eV": -0.82, "hole_barrier_eV": 2.44, "work_of_separation_J_per_m2": 1.32, "shortest_distance_across_A": 2.48, "interface_dipole_eV": 1.51}, "standard_errors": {"electron_barrier_eV": 0.82, "hole_barrier_eV": 0.82, "interface_dipole_eV": 0.82}, "definitions": {"electron_barrier_eV": "The substrate's conduction edge less the Fermi level.", "hole_barrier_eV": "The Fermi level less the substrate's valence edge.", "work_of_separation_J_per_m2": "The energy to part the interface into two relaxed slabs, with the film still strained.", "shortest_distance_across_A": "The shortest distance between an atom of the substrate and one of the film.", "interface_dipole_eV": "How far joining raises the film's levels against the substrate's, from where a common vacuum level puts them.", "standard_errors": "Rough allowances for tied endings, a field in a slab, charge in r²SCAN's bands or a semimetal's gap on the k-mesh. They aren't statistical, and leave out the method's own error."}, "search": ["the learned potential PET-MAD, with D3's dispersion, relaxed 32 placings, and has a work of separation of 1.49 J/m² for this one", "Ba₂HfS₄ ends, before relaxing and in one cell of its face, in S, Ba at 0.3 Å, HfS₂ at 2.6 Å", "TiW ends, before relaxing and in one cell of its face, in TiW, TiW at 1.6 Å", "TiW's indices are on its ordered cell's axes, and its (100) is the (100) face of its parent bcc"], "other_endings": [], "bonding": "shortest distance across 2.48 Å (Ti–S, the film's atom first); contacts within 1.17 times their covalent radii and 0.7 Å of both atoms' shortest: Ti–S 4.1 per nm² at 2.48–2.50 Å, W–S 4.1 per nm² at 2.59–2.60 Å, Ti–Ba 2.1 per nm² at 3.17–4.25 Å, W–Ba 1.0 per nm² at 3.25 Å", "structure": {"cell_A": [[9.844, 0.0, 0.0], [0.0, 9.844, 0.0], [0.0, 0.0, 48.0]], "symbols": "S Ba Hf S S Ba S S Ba Hf S S Ba S S Ba Hf S S Ba S S Ba Hf S S Ba S S Ba Hf S S Ba S S Ba Hf S S Ba S S Ba Hf S S Ba S S Ba Hf S S Ba S S Ba Hf S S Ba S S Ba Hf S S Ba S S Ba Hf S S Ba S S Ba Hf S S Ba S Ti W Ti W Ti W Ti W Ti W Ti W Ti W Ti W Ti W Ti W Ti W Ti W Ti W Ti W Ti W Ti W Ti W Ti W Ti W Ti W Ti W Ti W Ti W Ti W Ti W Ti W Ti W Ti W Ti W Ti W Ti W Ti W Ti W Ti W Ti W Ti W Ti W Ti W Ti W Ti W", "substrate_atoms": 84, "positions_from_the_learned_potential_A": [[4.92, 4.92, 6.77], [2.46, 2.46, 7.18], [4.92, 4.92, 9.28], [2.46, 4.92, 9.32], [4.93, 2.46, 9.33], [2.46, 2.46, 11.56], [4.92, 4.92, 11.88], [2.46, 2.46, 14.63], [4.92, 4.92, 14.95], [2.46, 2.46, 17.19], [4.92, 2.46, 17.19], [2.46, 4.92, 17.19], [0.0, 0.0, 19.43], [2.46, 2.46, 19.75], [4.92, 4.92, 22.5], [2.46, 2.46, 22.82], [0.01, 9.84, 24.97], [2.47, 9.84, 25.12], [0.01, 2.45, 25.1], [2.47, 2.46, 27.07], [0.08, 9.83, 27.77], [4.92, 9.84, 6.77], [2.46, 7.38, 7.18], [4.92, 9.84, 9.28], [2.46, 9.84, 9.32], [4.93, 7.38, 9.33], [2.46, 7.38, 11.56], [4.92, 9.84, 11.88], [2.46, 7.38, 14.63], [4.92, 9.84, 14.95], [2.46, 7.38, 17.19], [4.92, 7.38, 17.19], [2.46, 9.84, 17.19], [0.0, 4.92, 19.43], [2.46, 7.38, 19.75], [4.92, 9.84, 22.5], [2.46, 7.38, 22.82], [9.83, 4.91, 24.97], [2.45, 4.92, 25.12], [0.01, 7.37, 25.11], [2.46, 7.38, 27.1], [9.76, 4.86, 27.79], [9.84, 4.92, 6.77], [7.39, 2.46, 7.18], [0.0, 4.92, 9.28], [7.38, 4.92, 9.32], [0.0, 2.46, 9.33], [7.38, 2.46, 11.56], [9.84, 4.92, 11.88], [7.38, 2.46, 14.63], [9.84, 4.92, 14.95], [7.38, 2.46, 17.19], [9.84, 2.46, 17.19], [7.38, 4.92, 17.19], [4.92, 0.0, 19.43], [7.38, 2.46, 19.75], [9.84, 4.92, 22.5], [7.38, 2.46, 22.82], [4.93, 0.01, 24.97], [7.4, 0.01, 25.09], [4.92, 2.46, 25.09], [7.38, 2.46, 27.09], [5.02, 0.08, 27.78], [9.84, 9.84, 6.77], [7.39, 7.38, 7.18], [0.0, 9.84, 9.28], [7.38, 9.84, 9.32], [0.0, 7.38, 9.33], [7.38, 7.38, 11.56], [9.84, 9.84, 11.88], [7.38, 7.38, 14.63], [9.84, 9.84, 14.95], [7.38, 7.38, 17.19], [9.84, 7.38, 17.19], [7.38, 9.84, 17.19], [4.92, 4.92, 19.43], [7.38, 7.38, 19.75], [9.84, 9.84, 22.5], [7.38, 7.38, 22.82], [4.91, 4.92, 24.97], [7.37, 4.91, 25.09], [4.91, 7.39, 25.1], [7.38, 7.38, 27.05], [4.86, 4.93, 27.77], [2.47, 7.4, 41.23], [5.42, 6.41, 40.97], [3.45, 5.42, 39.59], [4.43, 8.38, 39.58], [5.41, 6.41, 37.99], [2.46, 7.39, 37.95], [4.43, 8.38, 36.35], [3.45, 5.42, 36.35], [2.47, 7.39, 34.74], [5.4, 6.4, 34.74], [3.42, 5.44, 33.07], [4.42, 8.37, 33.12], [5.38, 6.41, 31.55], [2.47, 7.39, 31.32], [4.7, 8.46, 29.76], [3.6, 5.29, 30.0], [4.43, 3.46, 41.23], [7.39, 2.47, 40.97], [5.42, 1.49, 39.59], [6.4, 4.44, 39.58], [7.38, 2.47, 37.99], [4.43, 3.45, 37.95], [6.4, 4.44, 36.35], [5.42, 1.49, 36.35], [4.44, 3.46, 34.74], [7.38, 2.47, 34.74], [5.43, 1.5, 33.09], [6.41, 4.41, 33.12], [7.38, 2.47, 31.29], [4.46, 3.45, 31.52], [6.34, 4.73, 29.76], [5.29, 1.39, 30.02], [8.37, 5.43, 41.23], [1.48, 4.44, 40.97], [9.35, 3.45, 39.59], [0.49, 6.41, 39.58], [1.48, 4.44, 37.99], [8.37, 5.42, 37.95], [0.49, 6.41, 36.35], [9.35, 3.45, 36.35], [8.38, 5.41, 34.75], [1.48, 4.45, 34.74], [9.33, 3.43, 33.09], [0.51, 6.4, 33.12], [1.48, 4.48, 31.5], [8.38, 5.37, 31.56], [0.22, 6.34, 29.76], [9.48, 3.55, 30.02], [0.5, 1.49, 41.23], [3.45, 0.5, 40.97], [1.48, 9.36, 39.59], [2.46, 2.47, 39.58], [3.44, 0.5, 37.99], [0.49, 1.49, 37.95], [2.46, 2.47, 36.35], [1.48, 9.36, 36.35], [0.49, 1.47, 34.74], [3.45, 0.49, 34.74], [1.5, 9.34, 33.08], [2.46, 2.47, 33.16], [3.45, 0.46, 31.5], [0.46, 1.49, 31.52], [2.45, 2.48, 30.17], [1.33, 9.48, 30.0], [6.4, 9.37, 41.23], [9.36, 8.37, 40.97], [7.38, 7.39, 39.59], [8.37, 0.5, 39.58], [9.35, 8.38, 37.99], [6.4, 9.36, 37.95], [8.37, 0.5, 36.35], [7.38, 7.39, 36.35], [6.4, 9.37, 34.75], [9.37, 8.38, 34.74], [7.38, 7.39, 33.17], [8.36, 0.52, 33.12], [9.39, 8.37, 31.55], [6.39, 9.41, 31.56], [8.43, 0.21, 29.76], [7.38, 7.39, 30.29]], "relaxed_positions_A": [[4.92, 4.92, 6.77], [2.46, 2.46, 7.18], [4.92, 4.92, 9.28], [2.46, 4.92, 9.32], [4.93, 2.46, 9.33], [2.46, 2.46, 11.56], [4.92, 4.92, 11.88], [2.46, 2.46, 14.63], [4.92, 4.92, 14.95], [2.46, 2.46, 17.19], [4.92, 2.46, 17.19], [2.46, 4.92, 17.19], [0.0, 0.0, 19.43], [2.46, 2.46, 19.75], [4.92, 4.92, 22.5], [2.46, 2.46, 22.82], [0.01, 9.83, 24.97], [2.47, 9.86, 25.09], [0.01, 2.45, 25.11], [2.47, 2.46, 27.1], [0.04, 9.71, 27.76], [4.92, 9.84, 6.77], [2.46, 7.38, 7.18], [4.92, 9.84, 9.28], [2.46, 9.84, 9.32], [4.93, 7.38, 9.33], [2.46, 7.38, 11.56], [4.92, 9.84, 11.88], [2.46, 7.38, 14.63], [4.92, 9.84, 14.95], [2.46, 7.38, 17.19], [4.92, 7.38, 17.19], [2.46, 9.84, 17.19], [0.0, 4.92, 19.43], [2.46, 7.38, 19.75], [4.92, 9.84, 22.5], [2.46, 7.38, 22.82], [9.83, 4.91, 24.98], [2.45, 4.91, 25.09], [0.0, 7.37, 25.06], [2.46, 7.38, 27.02], [9.71, 4.92, 27.76], [9.84, 4.92, 6.77], [7.39, 2.46, 7.18], [0.0, 4.92, 9.28], [7.38, 4.92, 9.32], [0.0, 2.46, 9.33], [7.38, 2.46, 11.56], [9.84, 4.92, 11.88], [7.38, 2.46, 14.63], [9.84, 4.92, 14.95], [7.38, 2.46, 17.19], [9.84, 2.46, 17.19], [7.38, 4.92, 17.19], [4.92, 0.0, 19.43], [7.38, 2.46, 19.75], [9.84, 4.92, 22.5], [7.38, 2.46, 22.82], [4.94, 0.01, 24.98], [7.4, 0.01, 25.05], [4.91, 2.47, 25.11], [7.38, 2.46, 27.04], [5.05, 0.01, 27.76], [9.84, 9.84, 6.77], [7.39, 7.38, 7.18], [0.0, 9.84, 9.28], [7.38, 9.84, 9.32], [0.0, 7.38, 9.33], [7.38, 7.38, 11.56], [9.84, 9.84, 11.88], [7.38, 7.38, 14.63], [9.84, 9.84, 14.95], [7.38, 7.38, 17.19], [9.84, 7.38, 17.19], [7.38, 9.84, 17.19], [4.92, 4.92, 19.43], [7.38, 7.38, 19.75], [9.84, 9.84, 22.5], [7.38, 7.38, 22.82], [4.91, 4.94, 24.97], [7.36, 4.92, 25.05], [4.92, 7.4, 25.06], [7.38, 7.38, 27.08], [4.88, 5.06, 27.76], [2.47, 7.39, 41.25], [5.42, 6.4, 40.99], [3.45, 5.42, 39.61], [4.43, 8.37, 39.6], [5.41, 6.4, 38.0], [2.46, 7.39, 37.96], [4.43, 8.37, 36.36], [3.45, 5.42, 36.36], [2.46, 7.39, 34.75], [5.41, 6.41, 34.77], [3.43, 5.43, 33.12], [4.41, 8.36, 33.13], [5.36, 6.41, 31.58], [2.46, 7.39, 31.39], [4.64, 8.43, 29.77], [3.64, 5.33, 30.02], [4.43, 3.46, 41.25], [7.39, 2.46, 40.99], [5.42, 1.48, 39.61], [6.4, 4.43, 39.6], [7.38, 2.47, 38.0], [4.43, 3.45, 37.96], [6.4, 4.44, 36.36], [5.42, 1.48, 36.36], [4.44, 3.45, 34.76], [7.38, 2.47, 34.76], [5.43, 1.5, 33.1], [6.4, 4.41, 33.13], [7.39, 2.47, 31.28], [4.5, 3.43, 31.52], [6.32, 4.69, 29.75], [5.32, 1.28, 30.02], [8.37, 5.42, 41.25], [1.48, 4.43, 40.99], [9.35, 3.45, 39.61], [0.49, 6.4, 39.6], [1.48, 4.43, 38.0], [8.37, 5.42, 37.96], [0.49, 6.4, 36.36], [9.35, 3.45, 36.36], [8.37, 5.42, 34.76], [1.48, 4.44, 34.77], [9.34, 3.44, 33.1], [0.52, 6.41, 33.13], [1.49, 4.52, 31.52], [8.37, 5.37, 31.59], [0.28, 6.35, 29.77], [9.45, 3.66, 30.02], [0.5, 1.49, 41.25], [3.45, 0.5, 40.99], [1.48, 9.36, 39.61], [2.46, 2.47, 39.6], [3.44, 0.5, 38.0], [0.49, 1.48, 37.96], [2.46, 2.47, 36.36], [1.48, 9.36, 36.36], [0.49, 1.48, 34.76], [3.45, 0.5, 34.77], [1.49, 9.35, 33.12], [2.46, 2.47, 33.14], [3.43, 0.42, 31.51], [0.42, 1.51, 31.52], [2.46, 2.47, 30.26], [1.29, 9.44, 30.02], [6.4, 9.36, 41.25], [9.36, 8.37, 40.99], [7.38, 7.39, 39.61], [8.37, 0.5, 39.6], [9.35, 8.37, 38.0], [6.4, 9.36, 37.96], [8.37, 0.5, 36.36], [7.38, 7.39, 36.36], [6.4, 9.36, 34.76], [9.36, 8.37, 34.77], [7.38, 7.39, 33.17], [8.37, 0.53, 33.13], [9.4, 8.37, 31.58], [6.4, 9.41, 31.59], [8.45, 0.24, 29.75], [7.38, 7.39, 30.32]], "largest_force_eV_per_A": 0.062}, "notes_on_the_results": {"warnings": ["The Fermi level has reached r²SCAN's own conduction band, whose carriers hold it back, so the barriers are less sure. The edges are read just behind the relaxed atoms.", "A negative barrier's size isn't reliable, since the edges were corrected after the charge had settled, and the k-mesh misses the band's extremum. It means that there is little or no barrier, and that the other is about the gap."]}, "run_times": ["structure search with the learned potential PET-MAD and D3 (164 atoms): 183 s on 16 vCPUs (AMD EPYC).", "r²SCAN+rVV10 potentials and edges of a bulk crystal in our DFT code (7 atoms): 10 s on 16 vCPUs (AMD EPYC).", "HSE06 band edges of a bulk crystal in our DFT code (7 atoms): 9 s on 16 vCPUs (AMD EPYC).", "r²SCAN+rVV10 relaxation of a slab in our DFT code, 3 runs (80 to 164 atoms): 144 to 2,599 s each on 16 vCPUs (Intel Xeon).", "r²SCAN+rVV10 single point of a slab in our DFT code (164 atoms): 557 s on 60 vCPUs (Intel Xeon).", "r²SCAN+rVV10 single point of a slab in our DFT code, 2 runs (80 to 84 atoms): 176 to 270 s each on 16 vCPUs (Intel Xeon)."]}